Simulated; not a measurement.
{"property": "segregation of a dopant, solute or vacancy to a planar fault", "host": "ZnS", "host_structure": "zinc-blende", "fault": "intrinsic stacking fault on (1 1 1)", "guest": "interstitial Na, at a charge of +1", "series": ["Interstitials at the intrinsic stacking fault on (1 1 1) in zinc-blende ZnS"], "definition": "A segregation energy is that of the cell with the guest at a site, less that with it at the reference, 10.5 Å from the fault's middle. A negative one means that the fault binds the guest. The cell has a uniform background of opposite charge, and no free carriers. The record is for this charge alone, which needn't be the stable one. The fault is polar: in r²SCAN an electron's potential energy steps by +0.022 eV across it, as the height rises towards the cation face. So a positive guest lies 0.022 eV higher anywhere below the fault, until free carriers screen the step. Its energies are shifted to count from the crystal on the other side, with the repeated cell's own field taken out. Every method takes r²SCAN's step, so they agree more than they otherwise would.", "method": "r²SCAN, with plane waves and PAW, in a fixed periodic cell of 192 sites, in which the faults lie 25 Å apart and the guest 13.2 Å from its images. The learned potential PET-MAD, which knows no charge, relaxed 31 starts, in the empty spheres and bonds near the fault and far from it. r²SCAN relaxed every atom from 19 starts, among them the potential's lowest forms, shaken and without symmetry. The plane waves faded out smoothly about a cutoff of 360 eV, with Gaussian smearing of 0.01 eV, and energies are taken to zero width. The k-mesh was 2×2×1, shifted off Γ. The DFT code's search for lower electronic states ran on each final structure, and included magnetic ones. HSE06 and PBEsol repeated the main sites as single points on r²SCAN's structures, at 300 and 300 eV. The structures were scaled by 0.994 for PBEsol, which brings the pure host to that functional's own volume. There is no spin–orbit coupling, and no vibration or temperature. Neighbours are listed out to 2.85 Å, or to 1.22 times the nearest one's distance if that is more.", "known_errors": "No segregation energy has been checked against a measurement. Wider or longer cells moved ten guests' energies by 0.003 eV (3%) on average, and at most by 0.019. A search with about three times the starts, and harder shakes, changed one of 32 cases drawn at random by over 0.01 eV: an interstitial H, by 0.08. None of those guests had a lone pair.", "segregation_energy_on_the_lowest_site_found_in_the_fault's_own_layers_eV": {"r2SCAN": -0.419, "HSE06": -0.418, "PBEsol": -0.42}, "agreement": "The methods agree on the sign. They span 0.002, or 0% of their mean size.", "sites": [{"height_ang": 1.42, "segregation_energy_eV": {"r2SCAN": -0.419, "HSE06": -0.418, "PBEsol": -0.42}, "r2SCAN": {"neighbours_ang": "3 S at 2.602, 3 Zn at 2.658, 3 S at 2.819, 3 Zn at 3.103", "bader_charge_e": 0.82, "gap_on_a_mesh_that_misses_the_band_edges_eV": 3.22}}, {"height_ang": -1.7, "segregation_energy_eV": {"r2SCAN": -0.406}, "r2SCAN": {"neighbours_ang": "3 S at 2.601, 3 Zn at 2.657, 3 S at 2.823, 3 Zn at 3.104", "bader_charge_e": 0.82, "gap_on_a_mesh_that_misses_the_band_edges_eV": 3.19}}, {"height_ang": 4.29, "segregation_energy_eV": {"r2SCAN": -0.009}, "r2SCAN": {"neighbours_ang": "4 Zn at 2.588, 6 S at 2.694", "bader_charge_e": 0.81, "gap_on_a_mesh_that_misses_the_band_edges_eV": 3.18}}, {"height_ang": -4.29, "segregation_energy_eV": {"r2SCAN": 0.288}, "r2SCAN": {"neighbours_ang": "4 S at 2.442, 6 Zn at 2.838", "bader_charge_e": 0.8, "gap_on_a_mesh_that_misses_the_band_edges_eV": 3.15}}, {"height_ang": 10.51, "role": "the reference", "stands_at_eV": 0.0, "r2SCAN": {"neighbours_ang": "4 Zn at 2.586, 6 S at 2.695", "bader_charge_e": 0.81, "gap_on_a_mesh_that_misses_the_band_edges_eV": 3.12}}, {"height_ang": -10.52, "segregation_energy_eV": {"r2SCAN": 0.298}, "r2SCAN": {"neighbours_ang": "4 S at 2.441, 3 Zn at 2.834, 3 Zn at 2.839", "bader_charge_e": 0.8, "gap_on_a_mesh_that_misses_the_band_edges_eV": 3.12}}, {"height_ang": 11.28, "segregation_energy_eV": {"r2SCAN": 0.276}, "r2SCAN": {"neighbours_ang": "4 S at 2.441, 4 Zn at 2.835, 2 Zn at 2.839", "bader_charge_e": 0.8, "gap_on_a_mesh_that_misses_the_band_edges_eV": 3.12}}, {"height_ang": -11.29, "segregation_energy_eV": {"r2SCAN": 0.022}, "r2SCAN": {"neighbours_ang": "4 Zn at 2.586, 6 S at 2.695", "bader_charge_e": 0.81, "gap_on_a_mesh_that_misses_the_band_edges_eV": 3.11}}], "clean_fault_r2SCAN": {"energy_mJ_per_m2": 12.4, "expansion_along_the_normal_ang": 0.019, "volume_for_each_site_ang3": 19.59}, "perfect_crystal_r2SCAN": {"space_group": "F-43m (216)", "unstrained_cell_to_which_the_indices_refer": {"a_ang": 5.39, "b_ang": 5.39, "c_ang": 5.39, "alpha": 90.0, "beta": 90.0, "gamma": 90.0}, "bulk_modulus_at_fixed_shape_and_sites_GPa": 79, "unstrained_gap_eV": 2.71}, "structures_r2SCAN": {"about": "The atoms are those nearest the guest, in Å from it, with z along the fault's normal.", "cell_ang": [[11.435, -6.602, 0.0], [0.0, 13.203, 0.0], [0.0, 0.0, 24.915]], "at_a_height_of_1.42_ang": ["Na 0.000 0.000 0.000", "S -1.948 -1.125 1.309", "S 0.000 2.249 1.309", "S 1.948 -1.125 1.309", "Zn -2.091 -1.207 -1.110", "Zn 0.000 2.415 -1.110", "Zn 2.091 -1.207 -1.110", "S -1.885 1.088 -1.791", "S 0.000 -2.177 -1.791", "S 1.885 1.088 -1.791", "Zn -1.951 1.126 2.133", "Zn 0.000 -2.253 2.134", "Zn 1.951 1.126 2.133"], "at_the_reference": ["Na 0.000 0.000 0.000", "Zn 2.110 1.218 -0.869", "Zn 0.000 -2.436 -0.869", "Zn -2.110 1.218 -0.869", "Zn 0.000 0.000 2.587", "S 1.907 1.101 1.551", "S 0.000 -2.202 1.551", "S -1.907 1.101 1.551", "S -1.901 -1.097 -1.566", "S 1.901 -1.097 -1.566", "S 0.000 2.195 -1.566"]}, "run_times": ["r²SCAN relaxation of the perfect crystal, in the DFT code (2 atoms): 7 s on 8 vCPUs (AMD EPYC).", "r²SCAN relaxation of a fault, with single points of it and of the perfect crystal, in the DFT code, 2 runs (16 to 28 atoms): 29 to 82 s each on 16 vCPUs (AMD EPYC).", "a search of a guest's sites and forms on the learned potential PET-MAD (192 atoms): 160 s on 16 vCPUs (Intel Xeon).", "r²SCAN runs of the wide cell without a guest, in the DFT code, 2 runs (192 atoms): 28 to 81 s each on 16 vCPUs (AMD EPYC, Intel Xeon 6975P-C).", "r²SCAN relaxation and single point of a guest at one site, in the DFT code, 19 runs (193 atoms): 347 to 818 s each on 16 vCPUs (AMD EPYC 9755, Intel Xeon 6975P-C, Intel Xeon Platinum 8259CL, Intel Xeon Platinum 8488C).", "HSE06 single points on r²SCAN's structures, in the DFT code (193 atoms): 33 s on one H100.", "PBEsol search for the perfect crystal's volume, in the DFT code (2 atoms): 4 s on 8 vCPUs (AMD EPYC).", "PBEsol single points on r²SCAN's structures, in the DFT code, 2 runs (193 atoms): 139 to 159 s each on 16 vCPUs (AMD EPYC 9755)."]}